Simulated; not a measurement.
{"formula": "ScCm2TaO7", "space_group": "Imma", "property": "orbital make-up of the electronic states", "method": {"name": "r²SCAN, with Löwdin's projections of the states", "program": "our DFT code", "known_error": "In our tests on 61 crystals, our DFT code and VASP agreed within 0.05 eV on a centre and 1 point on a share nine times in ten, but another choice of orbitals often changes a share by 10 to 60% of itself, and typically moves a centre by 0.1 eV, or by 0.3 for an early metal's d and 0.7 for a metal's p."}, "notes": ["Our DFT code projects the states on free atoms' orbitals, made orthogonal by Löwdin's method, and our own script averages over energy, so counts and shares are approximate.", "A shell's centre is the mean energy of the middle 80% of its filled states, over all its element's atoms, and its marks are the means around their 10% and 90% points. Its count includes its share of the bonds, so a formally empty shell has one too.", "What a shell has below the lowest energy that is counted, as in the 2s bands of N, O and F, is left out, so its count can be short.", "Energies are from the valence-band top, and states are counted down to −12 eV. A shell may have gaps between its marks, so its centre is a mean and needn't be a level. Weight in a distant band can pull a mark far out, and the centre too.", "In reality the 5f states of Cm are much changed by spin–orbit coupling and by correlation, which are left out, so their figures are only a rough guide.", "The shares of the highest filled and the lowest empty state are means over any states that are degenerate with them. Those within 0.3 eV can differ, since a flatter band nearby can outweigh that state.", "The rest of the states lies in shells that aren't named, such as most elements' outer s, or in no orbital, as between the atoms. Most metals' empty p shells aren't projected on, so their neighbours' counts and shares take in part of that weight.", "The d shells of Sc and Cm are wide enough to take in part of the neighbours' states, so their weight in the filled states can be too high.", "These states are calculated without spin–orbit coupling, which would split Ta 5d.", "The remaining notes are on the crystal's structure and ground state.", "Nearly all the compounds of Cm from which the hull is built are copies of like elements' compounds, so a missing competing phase is likelier than usual.", "In a wide-gap oxide of Ti, V, Nb, Ta, Mo or W, the gap in r²SCAN is typically 0 to 15% below the measured edge of absorption, by our tests.", "With spin–orbit coupling a gap in r²SCAN is usually too narrow, so it needn't be nearer the real one than the gap without.", "r²SCAN can choose the wrong magnetic order, or give one to a crystal that really has none."], "values": {"filled_shells": {"Sc 3d": {"electrons_per_atom": 1.1, "centre_eV": -3.13, "lower_mark_eV": -4.9, "upper_mark_eV": -1.5}, "Cm 6d": {"electrons_per_atom": 1.1, "centre_eV": -3.65, "lower_mark_eV": -5.1, "upper_mark_eV": -1.7}, "Cm 5f": {"electrons_per_atom": 7.1, "centre_eV": -1.3, "lower_mark_eV": -2.7, "upper_mark_eV": -0.5}, "Ta 5d": {"electrons_per_atom": 2.3, "centre_eV": -4.79, "lower_mark_eV": -5.9, "upper_mark_eV": -3.0}, "O 2p": {"electrons_per_atom": 4.9, "centre_eV": -3.08, "lower_mark_eV": -5.0, "upper_mark_eV": -1.2}}, "shares_within_0.3_eV_of_the_valence_band_top_percent": {"Cm 5f": 54, "O 2p": 42, "Sc 3d": 1, "Cm 6d": 1, "the rest": 2}, "shares_within_0.3_eV_of_the_conduction_band_bottom_percent": {"Ta 5d": 48, "Cm 5f": 25, "O 2p": 9, "Cm 6d": 6, "Sc 3d": 4, "the rest": 7}, "shares_of_the_highest_filled_state_percent": {"Cm 5f": 51, "O 2p": 45, "Sc 3d": 1, "Cm 6d": 1, "the rest": 2}, "shares_of_the_lowest_empty_state_percent": {"Ta 5d": 41, "O 2p": 11, "Sc 3d": 9, "Cm 6d": 3, "the rest": 37}}, "structure": {"cell": {"a": 7.402, "b": 7.503, "c": 10.527}, "sites": [["Sc", "4c", 0.25, 0.25, 0.25], ["Cm", "4a", 0, 0, 0], ["Cm", "4d", 0.25, 0.25, 0.75], ["Ta", "4b", 0, 0, 0.5], ["O", "4e", 0, 0.25, 0.1554], ["O", "4e", 0, 0.25, 0.5646], ["O", "4e", 0, 0.25, 0.8717], ["O", "16j", 0.1967, 0.034, 0.3752]], "relaxed_in": "r²SCAN", "starting_structure": "a guess, made by putting other elements into another crystal's structure, with its cell estimated from like compounds, by learned potentials and a fit to DFT's volumes"}, "ground_state": {"method": "r²SCAN", "program": "our DFT code", "energy_above_hull_meV_per_atom": 11, "magnetic_order": "antiferromagnetic"}, "run_times": {"this_property": ["Our DFT code, r²SCAN single point with density of states (22 atoms, 4×4×4 k-mesh, 9×9×9 k-mesh for the density of states, spin-polarised): 3.1 min on 16 vCPUs (Intel Xeon)."]}}